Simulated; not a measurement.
{"series": "Core-level shifts of the host's atoms around a guest on a site of O next to a vacancy of O in rutile GeO₂", "what_changes": "the guest and the charge, and with them at times the shape or the kind of site", "about": "These values are gathered from the members' own records, and the series may have further members that aren't given here. A pair of members is compared in the methods that have both. The methods disagree on it if two put it in opposite orders, each by more than any stated margin, and it's otherwise too close to tell if one is within that margin. Signs are counted likewise. A percentage is null where the mean size is within the margin. Agreement between methods doesn't show that they're right.", "quantities": [{"quantity": "the Ge 2p shift of the defect's own Ge, or else of the one whose bonds it changes most, or if our count of bonds finds none, of the one within 5.5 Å that has the largest initial-state shift, against its own site in the perfect crystal (or, if it's on none, the mean of the sites), in eV", "methods_and_checks": ["Each is a ΔSCF shift in VASP, with a whole core hole, on r²SCAN's structure in a cell of 144 sites, and is positive for a higher binding energy. A small v is a vacancy. This method missed its lab check: r²SCAN's shifts of hosts' atoms were a mean 56% off those measured for the same bonds at surfaces, at interfaces and in films, mostly too large at charged defects and too small at neutral ones, and its shifts of guests were 89% off. That of Si–H in silicon had the wrong sign, and no metal's line was checked."], "members": [{"member": "F_O–v_O(+1)", "note": "The Ge is on or near a site of its own, 1.7 Å from the nearest part of the defect, and has 4 O at 1.85 to 1.93 Å and 1 F at 2.09 Å.", "r²SCAN": -0.13, "HSE06": -0.12, "PBEsol": -0.08}, {"member": "N_O–v_O(+1)", "note": "The Ge is on or near a site of its own, 1.8 Å from the nearest part of the defect, and has 4 O at 1.78 to 1.92 Å and 1 N at 1.79 Å.", "r²SCAN": 0.19, "HSE06": 0.22, "PBEsol": 0.22}, {"member": "N_O–v_O(-1)", "note": "The Ge is on or near a site of its own, 1.8 Å from the nearest part of the defect, and has 1 N at 1.80 Å and 4 O at 1.82 to 1.90 Å.", "r²SCAN": -0.76, "HSE06": -0.73, "PBEsol": -0.7}], "agreement": {"margin": 0.1, "all methods": {"on_each_member's_sign": {"agree": 2, "disagree": 0, "too_close_to_tell": 1}, "on_each_pair's_order": {"agree": 3, "disagree": 0}}, "HSE06 against r²SCAN": {"on_each_member's_sign": {"agree": 3, "disagree": 0}, "on_each_pair's_order": {"agree": 3, "disagree": 0}, "mean_difference": 0.0233, "mean_absolute_difference_as_percent_of_the_mean_size": 6.5, "mean_absolute_difference_in_changes_between_members_as_percent_of_their_mean_size": 2.1}, "PBEsol against r²SCAN": {"on_each_member's_sign": {"agree": 2, "disagree": 0, "too_close_to_tell": 1}, "on_each_pair's_order": {"agree": 3, "disagree": 0}, "mean_difference": 0.0467, "mean_absolute_difference_as_percent_of_the_mean_size": 13.0, "mean_absolute_difference_in_changes_between_members_as_percent_of_their_mean_size": 3.2}}}, {"quantity": "the O 1s shift of any O that is bonded to H, or else of the defect's own O, or else of the one whose bonds it changes most, or if our count of bonds finds none, of the one within 5.5 Å that has the largest initial-state shift, against its own site in the perfect crystal (or, if it's on none, the mean of the sites), in eV", "methods_and_checks": ["Each is a ΔSCF shift in VASP, with a whole core hole, on r²SCAN's structure in a cell of 144 sites, and is positive for a higher binding energy. A small v is a vacancy. This method missed its lab check: r²SCAN's shifts of hosts' atoms were a mean 56% off those measured for the same bonds at surfaces, at interfaces and in films, mostly too large at charged defects and too small at neutral ones, and its shifts of guests were 89% off. That of Si–H in silicon had the wrong sign, and no metal's line was checked."], "members": [{"member": "F_O–v_O(+1)", "note": "The O is on or near a site of its own, 3.9 Å from the nearest part of the defect, and has 3 Ge at 1.78 to 1.88 Å. It was chosen for its initial-state shift.", "r²SCAN": 0.78, "HSE06": 0.8, "PBEsol": 0.76}, {"member": "N_O–v_O(+1)", "note": "The O is on or near a site of its own, 3.9 Å from the nearest part of the defect, and has 3 Ge at 1.76 to 1.87 Å. It was chosen for its initial-state shift.", "r²SCAN": 0.99, "HSE06": 1.01, "PBEsol": 0.94}, {"member": "N_O–v_O(-1)", "note": "The O is on or near a site of its own, 2.5 Å from the nearest part of the defect, and has 3 Ge at 1.83 to 1.91 Å. It was chosen for its initial-state shift.", "r²SCAN": -0.9, "HSE06": -0.93, "PBEsol": -0.83}], "agreement": {"margin": 0.1, "all methods": {"on_each_member's_sign": {"agree": 3, "disagree": 0}, "on_each_pair's_order": {"agree": 3, "disagree": 0}}, "HSE06 against r²SCAN": {"on_each_member's_sign": {"agree": 3, "disagree": 0}, "on_each_pair's_order": {"agree": 3, "disagree": 0}, "mean_difference": 0.00333, "mean_absolute_difference_as_percent_of_the_mean_size": 2.6, "mean_absolute_difference_in_changes_between_members_as_percent_of_their_mean_size": 2.6}, "PBEsol against r²SCAN": {"on_each_member's_sign": {"agree": 3, "disagree": 0}, "on_each_pair's_order": {"agree": 3, "disagree": 0}, "mean_difference": 0.0, "mean_absolute_difference_as_percent_of_the_mean_size": 5.2, "mean_absolute_difference_in_changes_between_members_as_percent_of_their_mean_size": 6.3}}}]}